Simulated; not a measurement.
{"property": "wetting of a surface by a metal: the energies of its first pseudomorphic layers", "metal": "Ag", "substrate": "Zn(0001)", "series": ["Whole layers on Zn(0001), by the metal", "Whole layers of Ag, by the substrate"], "slab": "The slab was cut from the bulk crystal, and its lowest 2 atoms are held. Its cell has 8 atoms.", "method": "Plane-wave PAW DFT, with a dipole correction, a 18×18 k-mesh and 0.15 eV of Gaussian smearing, from which the energies are extrapolated to none. r²SCAN+rVV10 (cutoff 450 eV) chose the structures. PBEsol (420 eV), rev-vdW-DF2 (420 eV) and RPBE (420 eV) relaxed those again wherever they give a value, with no wider search. Each of these has its own lattice constant, with r²SCAN+rVV10's c/a. In the DFT code each final energy had a search for lower electronic states with collinear spins, which doesn't try every magnetic order. There is no spin–orbit, zero-point or thermal term, and no vibrations were calculated. The free atom is in each method's lowest state, which needn't be the real atom's.", "search": "Each layer has one atom in the face's smallest cell. It was relaxed from each deep hollow of the best stack so far. Each method then relaxed the best again from a shifted start with no symmetry, while the other places may be saddles. The buried layer began as the first, with its atom and the substrate's top one swapped. The face's smallest cell allows nothing with a longer period, such as a slightly denser or looser layer, a dislocation, a ripple, or an alloy or antiferromagnetic order within a layer, any of which could lie lower. The clean face is unreconstructed too, which favours wetting where the real one reconstructs.", "definitions": "A layer's energy is the best stack's with it less the best without it, for each atom, over the unstrained bulk metal. If the first is negative, a whole layer is lower than large islands on this bare surface, so the metal wets it in equilibrium. If it's positive, this pseudomorphic layer alone doesn't wet.", "known_errors": "This method missed our own mark against measurements. In r²SCAN+rVV10 the first layer's sign gave the observed growth in 29 of 35 pairs, and wrongly said 'wets' in 1 and 'does not wet' in 5, while guessing that metals alone are wetted gets 29. Most of the latter misses are cobalt's. Real growth needn't be in equilibrium, and no nitride or carbide was among those pairs. On twelve of their own faces, metals' layers, which should be zero, were within 0.04 eV of it (about 1% of their cohesive energies). The smallest cell can hold a layer that isn't stable. Growing a stack layer by layer can miss a lower one. ", "layers'_energies_over_the_bulk_metal_eV": {"layer 1": {"r²SCAN+rVV10": 0.49, "PBEsol": 0.41, "rev-vdW-DF2": 0.4, "RPBE": 0.33}, "layer 2": {"r²SCAN+rVV10": 0.4, "PBEsol": 0.35, "rev-vdW-DF2": 0.34, "RPBE": 0.33}, "layer 3": {"r²SCAN+rVV10": 0.34, "PBEsol": 0.3, "rev-vdW-DF2": 0.28, "RPBE": 0.27}}, "agreement_on_the_sign": {"layer 1": "all 4 methods agree", "layer 2": "all 4 methods agree", "layer 3": "all 4 methods agree"}, "first_layer's_change_of_the_surface_energy_J_per_m2": {"r²SCAN+rVV10": 1.35, "PBEsol": 1.12, "rev-vdW-DF2": 1.08, "RPBE": 0.85}, "first_layer's_binding_against_free_atoms_eV": {"r²SCAN+rVV10": 2.68, "PBEsol": 2.68, "rev-vdW-DF2": 2.36, "RPBE": 1.69}, "first_layer_buried_under_the_substrate's_top_layer_over_lying_on_it_eV": {"r²SCAN+rVV10": -0.12, "PBEsol": -0.12, "rev-vdW-DF2": -0.13, "RPBE": -0.08}, "free_atom's_unpaired_electrons": {"r²SCAN+rVV10": 1.0, "PBEsol": 1.0, "rev-vdW-DF2": 1.0, "RPBE": 1.0}, "bulk_metal_cohesive_energy_eV": {"r²SCAN+rVV10": 3.17, "PBEsol": 3.09, "rev-vdW-DF2": 2.77, "RPBE": 2.02}, "in_r²SCAN+rVV10": {"surface_cell_ang": [[2.594, 0.0], [1.297, 2.247]], "bulk_metal": "fcc, with a = 4.077 Å", "principal_strains_of_the_layers_percent": {"against its own fcc (111)": [-10.0, -10.0]}, "clean_slab": {"work_function_eV": 4.31}, "with 1 layer": {"neighbours_beneath_from_the_first_layer_up": ["2 Zn at 2.98 Å and 1 Zn at 2.99 Å"], "top_layer's_other_places_over_this_one_eV": {"1 Zn at 2.98 Å and 2 Zn at 2.99 Å, and straight above Zn at a depth of 5.01 Å": 0.0}, "bader_charges_from_the_first_layer_up_e": [-0.06], "Hirshfeld_moments_from_the_first_layer_up_muB": [0.0], "top_layer's_d_band_centre_within_-10_to_8_eV_of_the_Fermi_level_eV": -4.86, "work_function_eV": 4.78, "atoms_ang": ["Zn 0.000 0.000 2.000", "Zn 2.594 1.498 4.440", "Zn 0.000 0.000 6.836", "Zn 2.594 1.498 9.263", "Zn 0.000 -0.001 11.731", "Zn 2.594 1.497 14.188", "Zn 0.000 -0.001 16.628", "Zn 2.594 1.499 19.060", "Ag 5.189 3.010 21.640"]}, "with 2 layers": {"neighbours_beneath_from_the_first_layer_up": ["3 Zn at 2.90 Å", "3 Ag at 3.00 Å, and straight above Zn at a depth of 5.09 Å"], "top_layer's_other_places_over_this_one_eV": {"2 Ag at 3.00 Å and 1 Ag at 3.01 Å, and straight above Zn at a depth of 7.49 Å": 0.0}, "bader_charges_from_the_first_layer_up_e": [-0.04, -0.01], "Hirshfeld_moments_from_the_first_layer_up_muB": [0.0, 0.0], "top_layer's_d_band_centre_within_-10_to_8_eV_of_the_Fermi_level_eV": -4.77, "work_function_eV": 4.88, "atoms_ang": ["Zn 0.000 0.000 2.000", "Zn 2.594 1.498 4.440", "Zn 0.000 0.002 6.827", "Zn 2.594 1.502 9.241", "Zn 0.000 0.006 11.704", "Zn 2.594 1.506 14.164", "Zn 0.000 0.009 16.604", "Zn 2.594 1.507 19.001", "Ag 5.189 3.004 21.489", "Ag 6.486 3.750 24.092"]}, "with 3 layers": {"neighbours_beneath_from_the_first_layer_up": ["1 Zn at 2.88 Å and 2 Zn at 2.90 Å", "2 Ag at 2.97 Å and 1 Ag at 2.99 Å, and straight above Zn at a depth of 5.05 Å", "3 Ag at 3.02 Å, and straight above Zn at a depth of 10.06 Å"], "top_layer's_other_places_over_this_one_eV": {"3 Ag at 3.02 Å, and straight above Ag at a depth of 5.20 Å": 0.0}, "bader_charges_from_the_first_layer_up_e": [-0.05, 0.01, -0.01], "Hirshfeld_moments_from_the_first_layer_up_muB": [0.0, 0.0, 0.0], "top_layer's_d_band_centre_within_-10_to_8_eV_of_the_Fermi_level_eV": -4.8, "work_function_eV": 4.95, "atoms_ang": ["Zn 0.000 0.000 2.000", "Zn 2.594 1.498 4.440", "Zn 0.000 -0.001 6.833", "Zn 2.594 1.496 9.255", "Zn 0.000 -0.004 11.727", "Zn 2.594 1.492 14.205", "Zn 0.000 -0.010 16.659", "Zn 2.594 1.483 19.054", "Ag 5.189 2.962 21.530", "Ag 6.486 3.696 24.104", "Ag 7.783 4.440 26.723"]}, "with the buried layer": {"top_atoms_ang": ["Zn 2.594 1.509 14.240", "Zn 0.000 0.014 16.657", "Ag 2.594 1.522 19.136", "Zn 3.892 2.269 21.656"]}}, "run_times": ["r²SCAN+rVV10 relaxation of a bulk metal in the DFT code, 2 runs (1 to 2 atoms): 8 to 10 s each on 8 vCPUs (AMD EPYC).", "r²SCAN+rVV10 relaxation of a clean slab (8 atoms): 36 s on 16 vCPUs (AMD EPYC).", "r²SCAN+rVV10 relaxation of whole layers, with the search for lower states, in the DFT code, 8 runs (9 to 11 atoms): 102 to 269 s each on 8 vCPUs (AMD EPYC).", "r²SCAN+rVV10 relaxation of whole layers from a shifted start, with no symmetry, in the DFT code, 4 runs (9 to 11 atoms): 63 to 152 s each on 8 vCPUs (AMD EPYC).", "PBEsol relaxation of a bulk metal in the DFT code, 2 runs (1 to 2 atoms): 8 s each on 8 vCPUs (AMD EPYC).", "PBEsol relaxation of a clean slab (8 atoms): 5 s on 16 vCPUs (AMD EPYC).", "PBEsol relaxation of whole layers, with the search for lower states, in the DFT code, 4 runs (9 to 11 atoms): 59 to 160 s each on 8 vCPUs (AMD EPYC).", "PBEsol relaxation of whole layers from a shifted start, with no symmetry, in the DFT code, 4 runs (9 to 11 atoms): 32 to 90 s each on 8 vCPUs (AMD EPYC).", "rev-vdW-DF2 relaxation of a bulk metal in the DFT code, 2 runs (1 to 2 atoms): 6 to 12 s each on 8 vCPUs (AMD EPYC).", "rev-vdW-DF2 relaxation of a clean slab (8 atoms): 7 s on 16 vCPUs (AMD EPYC).", "rev-vdW-DF2 relaxation of whole layers, with the search for lower states, in the DFT code, 4 runs (9 to 11 atoms): 72 to 208 s each on 8 vCPUs (AMD EPYC).", "rev-vdW-DF2 relaxation of whole layers from a shifted start, with no symmetry, in the DFT code, 4 runs (9 to 11 atoms): 46 to 135 s each on 8 vCPUs (AMD EPYC).", "RPBE relaxation of a bulk metal in the DFT code, 2 runs (1 to 2 atoms): 8 s each on 8 vCPUs (AMD EPYC).", "RPBE relaxation of a clean slab (8 atoms): 8 s on 16 vCPUs (AMD EPYC).", "RPBE relaxation of whole layers, with the search for lower states, in the DFT code, 4 runs (9 to 11 atoms): 66 to 245 s each on 8 vCPUs (AMD EPYC).", "RPBE relaxation of whole layers from a shifted start, with no symmetry, in the DFT code, 4 runs (9 to 11 atoms): 45 to 128 s each on 8 vCPUs (AMD EPYC).", "r²SCAN+rVV10 single point of a clean slab, with the search for lower states, in the DFT code (8 atoms): 42 s on 16 vCPUs (AMD EPYC).", "r²SCAN+rVV10 states of a free atom in the DFT code (1 atoms): 28 s on 8 vCPUs (AMD EPYC).", "PBEsol single point of a clean slab, with the search for lower states, in the DFT code (8 atoms): 35 s on 16 vCPUs (AMD EPYC).", "PBEsol states of a free atom in the DFT code (1 atoms): 9 s on 8 vCPUs (AMD EPYC).", "rev-vdW-DF2 single point of a clean slab, with the search for lower states, in the DFT code (8 atoms): 24 s on 16 vCPUs (AMD EPYC).", "rev-vdW-DF2 states of a free atom in the DFT code (1 atoms): 23 s on 8 vCPUs (AMD EPYC).", "RPBE single point of a clean slab, with the search for lower states, in the DFT code (8 atoms): 24 s on 16 vCPUs (AMD EPYC).", "RPBE states of a free atom in the DFT code (1 atoms): 10 s on 8 vCPUs (AMD EPYC)."]}